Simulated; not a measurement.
{"material": "P6₃/mmc MoS₂(0001) on Pbam PbZrO₃(100)", "family": "junctions of semiconductors and insulators", "design": {"substrate": "PbZrO3", "film": "MoS2", "fit": 1}, "method": "One abrupt interface between two stoichiometric slabs in vacuum, at 0 K, with the film strained to the substrate. Indices are on the axes of each space group's standard setting. Each crystal was relaxed beforehand in r²SCAN+rVV10 in VASP. The learned potential PET-MAD ranked its faces and endings, and with D3 chose the arrangement, and but for magnetic metals and some other magnets set the film's thinning and inner displacements and each slab's far face, which DFT holds as they are. r²SCAN+rVV10 in our DFT code (PAW, 480 eV, dipole correction) relaxed up to 6 Å on each side of the interface, and the same atoms of each slab alone, for up to three pairs of endings. The values are those of the pair with the highest work of separation less the cost of its two cuts, which is the potential's less what the bare slabs gain in DFT. Band edges are those of the unstrained bulk crystals in HSE06, plus any spin–orbit shift from r²SCAN in VASP, lined up by the atoms' potentials in each slab's middle, and followed to the interface along any field there.", "check_against_measurements": {"summary": "The valence offsets were compared with published measurements on 103 pairs, whatever face was measured, and the conduction offsets on 40, many of them derived from measured gaps. They were 0.91 and 0.93 eV off (root mean square). Half of the valence offsets were within 0.38 eV, but 19 missed by over 1 eV, and the worst by 3.9 eV. Sorted afterwards, those with a face that is said to be made neutral by a partly filled plane, or with a warning of a field, did no better than predicting no change, and those with a gap of over 6 eV were about 1.2 eV off. The work and the dipole are unchecked. About a fifth of the library was added after this comparison: most of its magnets, ordered alloys and semimetals, every crystal of over 24 atoms, and those with Pr, Nd or a noble gas.", "properties": {"valence offset": {"bar": "missed, with a mean error in a change of 0.92 eV, against a bar of 0.35 and 1.76 for predicting no change", "least_change_taken_as_resolved": "0.95 eV"}, "conduction offset": {"bar": "missed, with a mean error in a change of 0.70 eV, against a bar of 0.35 and 1.42 for predicting no change", "least_change_taken_as_resolved": "0.95 eV"}}}, "warnings": ["Only those faces of PbZrO₃ that have small cells were tried, so it may have one of lower energy.", "Nothing tests how far the two crystals would react in time, or whether this interface could be grown. Other faces, endings or oxygen contents can give very different values."], "caution": "Some of these results are doubtful; see the notes after them.", "substrate": {"formula": "PbZrO3", "space_group": "Pbam", "lattice_lengths_A": [5.88, 11.804, 8.193], "face": "(100)", "cells_in_the_ending": 1, "outer_planes_before_relaxing": "O₂, Pb₂Zr₂ at 0.4 Å, O₆ at 1.7 Å, O₂ at 1.9 Å (the cut goes through a plane of Pb₃Zr₄O₃, and leaves it partly filled, with Pb₂Zr₂O)", "on_the_relaxed_bare_face": "each element's outermost atom lies at a depth of 0.0 Å for O, 0.6 Å for Zr and 0.8 Å for Pb", "hse06_gap_eV": 3.53, "r2scan_rvv10_gap_without_spin_orbit_coupling_eV": 3.12, "spin_orbit_coupling_included": true, "bare_ionisation_energy_eV": 5.63, "bare_electron_affinity_eV": 2.1}, "film": {"formula": "MoS2", "space_group": "P6_3/mmc", "lattice_lengths_A": [3.175, 3.175, 12.402], "face": "(0001)", "cells_in_the_ending": 1, "outer_planes_before_relaxing": "S, Mo at 1.6 Å", "on_the_relaxed_bare_face": "each element's outermost atom lies at a depth of 0.0 Å for S and 1.6 Å for Mo", "note": "The lattice lengths are the unstrained crystal's, and the bare levels the strained film's.", "hse06_gap_eV": 1.45, "r2scan_rvv10_gap_without_spin_orbit_coupling_eV": 1.01, "spin_orbit_coupling_included": true, "bare_ionisation_energy_eV": 5.74, "bare_electron_affinity_eV": 4.29}, "fit": "11 cells of MoS₂(0001) on 1 of PbZrO₃(100), with [5-4-10] along [001], in 96.7 Å² and 272 atoms; the film is strained by +4.3% and −3.4% in the plane and +0.6% along its normal", "values": {"valence_offset_eV": -0.2, "conduction_offset_eV": -2.29, "work_of_separation_J_per_m2": 0.3, "shortest_distance_across_A": 2.85, "interface_dipole_eV": -0.1, "alignment": "staggered (type II), with the lower conduction edge in MoS₂ and the higher valence edge in PbZrO₃"}, "standard_errors": {"valence_offset_eV": 0.03, "conduction_offset_eV": 0.03, "interface_dipole_eV": 0.04, "shortest_distance_across_A": 0.02}, "definitions": {"valence_offset_eV": "The film's valence edge less the substrate's.", "conduction_offset_eV": "The film's conduction edge less the substrate's.", "work_of_separation_J_per_m2": "The energy to part the interface into two relaxed slabs, with the film still strained.", "shortest_distance_across_A": "The shortest distance between an atom of the substrate and one of the film.", "interface_dipole_eV": "How far joining raises the film's levels against the substrate's, from where a common vacuum level puts them.", "standard_errors": "Rough allowances for tied endings, a field in a slab, charge in r²SCAN's bands or a semimetal's gap on the k-mesh. They aren't statistical, and leave out the method's own error."}, "search": ["the learned potential PET-MAD, with D3's dispersion, relaxed 32 placings of 2 pairs of endings, and has a work of separation of 0.42 J/m² for this one", "PbZrO₃ ends, before relaxing and in one cell of its face, in O₂, Pb₂Zr₂ at 0.4 Å, O₆ at 1.7 Å, O₂ at 1.9 Å (the cut goes through a plane of Pb₃Zr₄O₃, and leaves it partly filled, with Pb₂Zr₂O)", "MoS₂ ends, before relaxing and in one cell of its face, in S, Mo at 1.6 Å"], "other_endings": ["in the same DFT with PbZrO₃ ending in PbO₂, PbZr₂ at 0.4 Å, O₆ at 1.7 Å, O₂ at 1.9 Å (the cut goes through a plane of Pb₂Zr₄O₂, and leaves it partly filled, with PbZr₂O₂), which ranks 0.00 J/m² behind: valence offset −0.25 eV, conduction offset −2.34 eV, dipole −0.01 eV and work of separation 0.29 J/m², with a bare ionisation energy of 5.50 eV for PbZrO₃ and S–O nearest across (its joined cell's furthest atom, of Pb, moved 0.62 Å)", "another pair of endings ties with the first, in this ranking or in the potential's alone, so its values could have come first"], "bonding": "shortest distance across 2.85 Å (S–O, the film's atom first); contacts within 1.17 times their covalent radii and 0.7 Å of both atoms' shortest: S–Zr 1.0 per nm² at 2.96 Å", "structure": {"cell_A": [[8.193, 0.0, 0.0], [0.0, 11.804, 0.0], [0.0, 0.0, 60.48]], "symbols": "O O Zr Zr Pb Pb O O O O O O O O O Pb Pb O Zr Zr Zr Zr O Pb Pb O O O O O O O O O O Pb Pb O Zr Zr Zr Zr O Pb Pb O O O O O O O O O O Pb Pb O Zr Zr Zr Zr O Pb Pb O O O O O O O O O O Pb Pb O Zr Zr Zr Zr O Pb Pb O O O O O O O O O O Pb Pb O Zr Zr Zr Zr O Pb Pb O O O O O O O O O O Pb Pb O Zr Zr Zr Zr O Pb Pb O O O O O O O O O Pb Pb Zr Zr O O S Mo S S Mo S S Mo S S Mo S S Mo S S Mo S S Mo S S Mo S S Mo S S Mo S S Mo S S Mo S S Mo S S Mo S S Mo S S Mo S S Mo S S Mo S S Mo S S Mo S S Mo S S Mo S S Mo S S Mo S S Mo S S Mo S S Mo S S Mo S S Mo S S Mo S S Mo S S Mo S S Mo S S Mo S S Mo S S Mo S S Mo S S Mo S S Mo S S Mo S S Mo S S Mo S S Mo S S Mo S", "substrate_atoms": 140, "positions_from_the_learned_potential_A": [[0.01, 1.43, 7.53], [4.1, 1.38, 7.59], [2.07, 1.3, 8.14], [6.13, 1.26, 8.13], [8.16, 4.05, 8.28], [4.18, 4.57, 8.34], [1.9, 2.95, 9.15], [6.3, 2.93, 9.11], [5.84, 5.67, 9.31], [2.52, 5.72, 9.33], [6.1, 11.78, 9.5], [2.06, 11.71, 9.42], [6.6, 8.8, 9.61], [1.73, 8.58, 9.83], [0.02, 4.57, 10.5], [3.66, 7.38, 10.48], [8.13, 7.49, 8.99], [4.12, 3.99, 10.72], [6.16, 10.19, 10.89], [1.99, 10.26, 10.91], [6.13, 4.52, 10.98], [2.07, 4.44, 10.95], [4.07, 9.98, 11.06], [8.17, 1.46, 11.22], [4.15, 1.39, 11.27], [8.19, 10.74, 11.33], [6.38, 2.8, 12.17], [1.81, 2.85, 12.22], [2.43, 0.03, 12.38], [5.75, 0.02, 12.4], [2.3, 5.98, 12.26], [5.98, 5.85, 12.44], [1.86, 9.05, 12.67], [6.35, 9.03, 12.64], [0.0, 1.11, 13.56], [4.1, 10.35, 13.57], [0.0, 10.28, 13.62], [4.1, 1.86, 13.7], [2.05, 7.37, 13.81], [6.14, 7.37, 13.81], [2.05, 1.47, 13.91], [6.14, 1.47, 13.91], [4.1, 7.76, 14.01], [0.0, 4.38, 14.1], [4.1, 4.45, 14.14], [0.0, 7.01, 14.15], [1.79, 3.09, 15.14], [6.41, 3.09, 15.14], [5.75, 5.9, 15.33], [2.44, 5.9, 15.33], [5.96, 0.0, 15.33], [2.23, 0.0, 15.33], [6.41, 8.72, 15.51], [1.79, 8.72, 15.51], [0.0, 4.79, 16.5], [4.1, 7.35, 16.52], [0.0, 7.42, 16.56], [4.1, 4.04, 16.65], [6.14, 10.34, 16.75], [2.05, 10.34, 16.75], [6.14, 4.43, 16.85], [2.05, 4.43, 16.85], [4.1, 9.95, 16.95], [0.0, 1.52, 17.04], [4.1, 1.45, 17.08], [0.0, 10.69, 17.09], [6.41, 2.82, 18.09], [1.79, 2.82, 18.09], [2.44, 0.0, 18.27], [5.75, 0.0, 18.27], [2.23, 5.9, 18.27], [5.96, 5.9, 18.27], [1.79, 8.99, 18.45], [6.41, 8.99, 18.45], [0.0, 1.11, 19.44], [4.1, 10.35, 19.46], [0.0, 10.28, 19.5], [4.1, 1.86, 19.59], [2.05, 7.37, 19.69], [6.14, 7.37, 19.69], [2.05, 1.47, 19.79], [6.14, 1.47, 19.79], [4.1, 7.76, 19.89], [0.0, 4.38, 19.98], [4.1, 4.45, 20.02], [0.0, 7.01, 20.03], [1.79, 3.09, 21.03], [6.41, 3.09, 21.03], [5.75, 5.9, 21.21], [2.44, 5.9, 21.21], [5.96, 0.0, 21.21], [2.23, 0.0, 21.21], [6.41, 8.72, 21.39], [1.79, 8.72, 21.39], [0.0, 4.79, 22.38], [4.1, 7.35, 22.4], [0.0, 7.42, 22.44], [4.1, 4.04, 22.53], [6.14, 10.34, 22.63], [2.05, 10.34, 22.63], [6.14, 4.43, 22.73], [2.05, 4.43, 22.73], [4.1, 9.95, 22.83], [8.16, 1.52, 22.96], [4.03, 1.44, 23.0], [0.0, 10.63, 22.94], [6.48, 2.9, 24.03], [1.8, 2.78, 23.88], [2.41, 11.8, 24.11], [5.75, 0.02, 24.08], [2.29, 5.82, 24.25], [6.0, 5.97, 24.07], [1.87, 8.98, 24.32], [6.36, 9.05, 24.36], [8.17, 1.07, 25.26], [4.13, 10.4, 25.3], [8.19, 10.27, 25.36], [4.05, 1.82, 25.42], [2.06, 7.37, 25.6], [6.12, 7.34, 25.53], [1.98, 1.47, 25.68], [6.1, 1.53, 25.71], [4.13, 7.77, 25.83], [7.91, 4.3, 26.16], [3.58, 4.36, 26.15], [0.02, 7.32, 25.86], [1.77, 3.16, 26.72], [6.47, 2.93, 26.99], [6.11, 6.16, 27.22], [2.43, 6.06, 27.19], [6.02, 11.7, 26.97], [2.17, 11.77, 27.05], [6.38, 8.81, 27.39], [1.91, 8.75, 27.36], [4.13, 7.28, 28.18], [7.98, 7.31, 28.17], [6.17, 10.45, 28.41], [2.06, 10.39, 28.39], [4.12, 10.16, 28.76], [0.03, 10.49, 28.83], [6.16, 8.0, 52.95], [7.38, 9.43, 51.4], [6.16, 8.0, 49.85], [7.34, 9.42, 46.8], [6.12, 7.99, 45.25], [7.34, 9.42, 43.7], [6.12, 8.0, 40.56], [7.34, 9.43, 39.01], [6.12, 8.0, 37.46], [7.32, 9.43, 34.45], [6.08, 7.98, 32.92], [7.27, 9.39, 31.37], [0.2, 5.85, 52.95], [1.42, 7.28, 51.4], [0.2, 5.85, 49.85], [1.38, 7.28, 46.8], [0.16, 5.85, 45.25], [1.38, 7.28, 43.7], [0.16, 5.85, 40.56], [1.38, 7.28, 39.01], [0.16, 5.85, 37.46], [1.35, 7.28, 34.44], [0.13, 5.85, 32.88], [1.37, 7.28, 31.34], [3.18, 6.92, 52.95], [4.4, 8.36, 51.4], [3.18, 6.92, 49.85], [4.36, 8.35, 46.8], [3.14, 6.92, 45.25], [4.36, 8.35, 43.7], [3.14, 6.92, 40.56], [4.36, 8.36, 39.01], [3.14, 6.93, 37.46], [4.32, 8.36, 34.46], [3.12, 6.92, 32.9], [4.34, 8.35, 31.38], [7.65, 2.63, 52.95], [0.67, 4.06, 51.4], [7.65, 2.63, 49.85], [0.64, 4.06, 46.8], [7.61, 2.63, 45.25], [0.63, 4.06, 43.7], [7.61, 2.63, 40.56], [0.63, 4.06, 39.01], [7.61, 2.63, 37.46], [0.61, 4.06, 34.42], [7.57, 2.64, 32.87], [0.6, 4.07, 31.31], [2.43, 3.71, 52.95], [3.65, 5.14, 51.4], [2.44, 3.71, 49.85], [3.62, 5.13, 46.8], [2.4, 3.7, 45.25], [3.61, 5.13, 43.7], [2.39, 3.71, 40.56], [3.61, 5.14, 39.01], [2.39, 3.71, 37.46], [3.58, 5.12, 34.43], [2.36, 3.71, 32.86], [3.59, 5.14, 31.32], [5.41, 4.78, 52.95], [6.63, 6.21, 51.4], [5.41, 4.78, 49.85], [6.59, 6.21, 46.8], [5.38, 4.77, 45.25], [6.59, 6.2, 43.7], [5.37, 4.78, 40.56], [6.59, 6.21, 39.01], [5.37, 4.78, 37.46], [6.57, 6.19, 34.45], [5.34, 4.77, 32.88], [6.56, 6.22, 31.34], [6.9, 11.22, 52.95], [8.12, 0.85, 51.4], [6.9, 11.22, 49.85], [8.08, 0.84, 46.8], [6.87, 11.21, 45.25], [8.08, 0.84, 43.7], [6.86, 11.22, 40.56], [8.08, 0.84, 39.01], [6.86, 11.22, 37.46], [8.06, 0.86, 34.42], [6.84, 11.22, 32.89], [8.04, 0.85, 31.32], [1.69, 0.49, 52.95], [2.91, 1.92, 51.4], [1.69, 0.49, 49.85], [2.87, 1.91, 46.8], [1.65, 0.48, 45.25], [2.87, 1.91, 43.7], [1.65, 0.49, 40.56], [2.87, 1.92, 39.01], [1.65, 0.49, 37.46], [2.84, 1.92, 34.41], [1.62, 0.5, 32.86], [2.84, 1.92, 31.3], [4.67, 1.56, 52.95], [5.89, 2.99, 51.4], [4.67, 1.56, 49.85], [5.85, 2.99, 46.8], [4.63, 1.56, 45.25], [5.85, 2.98, 43.7], [4.63, 1.56, 40.56], [5.85, 2.99, 39.01], [4.63, 1.56, 37.46], [5.82, 2.99, 34.42], [4.6, 1.57, 32.86], [5.82, 3.0, 31.31], [0.94, 9.07, 52.95], [2.16, 10.5, 51.4], [0.95, 9.07, 49.85], [2.13, 10.5, 46.8], [0.91, 9.07, 45.25], [2.12, 10.5, 43.7], [0.9, 9.07, 40.56], [2.12, 10.5, 39.01], [0.9, 9.07, 37.46], [2.09, 10.51, 34.41], [0.87, 9.06, 32.88], [2.1, 10.49, 31.34], [3.92, 10.14, 52.95], [5.14, 11.58, 51.4], [3.92, 10.14, 49.85], [5.1, 11.57, 46.8], [3.89, 10.14, 45.25], [5.1, 11.57, 43.7], [3.88, 10.14, 40.56], [5.1, 11.58, 39.01], [3.88, 10.14, 37.46], [5.08, 11.59, 34.43], [3.87, 10.15, 32.88], [5.1, 11.58, 31.33]], "relaxed_positions_A": [[0.01, 1.43, 7.53], [4.1, 1.38, 7.59], [2.07, 1.3, 8.14], [6.13, 1.26, 8.13], [8.16, 4.05, 8.28], [4.18, 4.57, 8.34], [1.9, 2.95, 9.15], [6.3, 2.93, 9.11], [5.84, 5.67, 9.31], [2.52, 5.72, 9.33], [6.1, 11.78, 9.5], [2.06, 11.71, 9.42], [6.6, 8.8, 9.61], [1.73, 8.58, 9.83], [0.02, 4.57, 10.5], [3.66, 7.38, 10.48], [8.13, 7.49, 8.99], [4.12, 3.99, 10.72], [6.16, 10.19, 10.89], [1.99, 10.26, 10.91], [6.13, 4.52, 10.98], [2.07, 4.44, 10.95], [4.07, 9.98, 11.06], [8.17, 1.46, 11.22], [4.15, 1.39, 11.27], [8.19, 10.74, 11.33], [6.38, 2.8, 12.17], [1.81, 2.85, 12.22], [2.43, 0.03, 12.38], [5.75, 0.02, 12.4], [2.3, 5.98, 12.26], [5.98, 5.85, 12.44], [1.86, 9.05, 12.67], [6.35, 9.03, 12.64], [0.0, 1.11, 13.56], [4.1, 10.35, 13.57], [0.0, 10.28, 13.62], [4.1, 1.86, 13.7], [2.05, 7.37, 13.81], [6.14, 7.37, 13.81], [2.05, 1.47, 13.91], [6.14, 1.47, 13.91], [4.1, 7.76, 14.01], [0.0, 4.38, 14.1], [4.1, 4.45, 14.14], [0.0, 7.01, 14.15], [1.79, 3.09, 15.14], [6.41, 3.09, 15.14], [5.75, 5.9, 15.33], [2.44, 5.9, 15.33], [5.96, 0.0, 15.33], [2.23, 0.0, 15.33], [6.41, 8.72, 15.51], [1.79, 8.72, 15.51], [0.0, 4.79, 16.5], [4.1, 7.35, 16.52], [0.0, 7.42, 16.56], [4.1, 4.04, 16.65], [6.14, 10.34, 16.75], [2.05, 10.34, 16.75], [6.14, 4.43, 16.85], [2.05, 4.43, 16.85], [4.1, 9.95, 16.95], [0.0, 1.52, 17.04], [4.1, 1.45, 17.08], [0.0, 10.69, 17.09], [6.41, 2.82, 18.09], [1.79, 2.82, 18.09], [2.44, 0.0, 18.27], [5.75, 0.0, 18.27], [2.23, 5.9, 18.27], [5.96, 5.9, 18.27], [1.79, 8.99, 18.45], [6.41, 8.99, 18.45], [0.0, 1.11, 19.44], [4.1, 10.35, 19.46], [0.0, 10.28, 19.5], [4.1, 1.86, 19.59], [2.05, 7.37, 19.69], [6.14, 7.37, 19.69], [2.05, 1.47, 19.79], [6.14, 1.47, 19.79], [4.1, 7.76, 19.89], [0.0, 4.38, 19.98], [4.1, 4.45, 20.02], [0.0, 7.01, 20.03], [1.79, 3.09, 21.03], [6.41, 3.09, 21.03], [5.75, 5.9, 21.21], [2.44, 5.9, 21.21], [5.96, 0.0, 21.21], [2.23, 0.0, 21.21], [6.41, 8.72, 21.39], [1.79, 8.72, 21.39], [0.0, 4.79, 22.38], [4.1, 7.35, 22.4], [0.0, 7.42, 22.44], [4.1, 4.04, 22.53], [6.14, 10.34, 22.63], [2.05, 10.34, 22.63], [6.14, 4.43, 22.73], [2.05, 4.43, 22.73], [4.1, 9.95, 22.83], [8.16, 1.52, 22.94], [4.04, 1.42, 22.97], [0.0, 10.61, 22.98], [6.51, 2.92, 24.06], [1.78, 2.78, 23.89], [2.43, 11.8, 24.11], [5.74, 0.03, 24.08], [2.3, 5.81, 24.28], [5.99, 5.98, 24.08], [1.89, 8.98, 24.35], [6.33, 9.06, 24.4], [8.18, 1.04, 25.25], [4.12, 10.39, 25.28], [8.18, 10.3, 25.36], [4.06, 1.83, 25.43], [2.05, 7.37, 25.6], [6.11, 7.34, 25.52], [1.99, 1.46, 25.67], [6.1, 1.53, 25.7], [4.13, 7.77, 25.87], [7.93, 4.24, 26.06], [3.56, 4.36, 26.11], [0.01, 7.3, 25.9], [1.75, 3.16, 26.7], [6.55, 2.9, 27.0], [6.05, 6.17, 27.25], [2.44, 6.06, 27.21], [6.02, 11.68, 26.96], [2.16, 11.76, 27.04], [6.39, 8.81, 27.45], [1.89, 8.76, 27.4], [4.13, 7.25, 28.17], [7.95, 7.26, 28.15], [6.17, 10.48, 28.42], [2.05, 10.4, 28.39], [4.12, 10.24, 28.85], [0.02, 10.55, 28.93], [6.2, 8.0, 53.04], [7.41, 9.44, 51.49], [6.2, 8.0, 49.94], [7.38, 9.43, 46.89], [6.16, 8.0, 45.34], [7.38, 9.43, 43.78], [6.16, 8.0, 40.65], [7.38, 9.44, 39.1], [6.16, 8.0, 37.54], [7.32, 9.44, 34.46], [6.09, 8.0, 32.93], [7.28, 9.41, 31.37], [0.24, 5.86, 53.04], [1.46, 7.29, 51.49], [0.24, 5.86, 49.94], [1.42, 7.28, 46.89], [0.2, 5.85, 45.34], [1.42, 7.28, 43.78], [0.2, 5.86, 40.65], [1.42, 7.29, 39.1], [0.2, 5.86, 37.54], [1.35, 7.29, 34.45], [0.13, 5.86, 32.89], [1.37, 7.29, 31.35], [3.22, 6.93, 53.04], [4.44, 8.36, 51.49], [3.22, 6.93, 49.94], [4.4, 8.36, 46.89], [3.18, 6.93, 45.34], [4.4, 8.36, 43.78], [3.18, 6.93, 40.65], [4.4, 8.36, 39.1], [3.18, 6.93, 37.54], [4.32, 8.37, 34.47], [3.12, 6.93, 32.91], [4.34, 8.37, 31.38], [7.69, 2.64, 53.04], [0.71, 4.07, 51.49], [7.69, 2.64, 49.94], [0.68, 4.07, 46.89], [7.65, 2.63, 45.34], [0.67, 4.06, 43.78], [7.65, 2.64, 40.65], [0.67, 4.07, 39.1], [7.65, 2.64, 37.54], [0.61, 4.07, 34.43], [7.58, 2.65, 32.88], [0.6, 4.08, 31.32], [2.47, 3.71, 53.04], [3.69, 5.14, 51.49], [2.47, 3.71, 49.94], [3.65, 5.14, 46.89], [2.44, 3.71, 45.34], [3.65, 5.14, 43.78], [2.43, 3.71, 40.65], [3.65, 5.14, 39.1], [2.43, 3.71, 37.54], [3.58, 5.13, 34.44], [2.37, 3.72, 32.87], [3.59, 5.16, 31.34], [5.45, 4.78, 53.04], [6.67, 6.22, 51.49], [5.45, 4.78, 49.94], [6.63, 6.21, 46.89], [5.42, 4.78, 45.34], [6.63, 6.21, 43.78], [5.41, 4.78, 40.65], [6.63, 6.22, 39.1], [5.41, 4.79, 37.54], [6.57, 6.2, 34.45], [5.35, 4.78, 32.89], [6.55, 6.23, 31.35], [6.94, 11.22, 53.04], [8.16, 0.85, 51.49], [6.94, 11.22, 49.94], [8.12, 0.85, 46.89], [6.9, 11.22, 45.34], [8.12, 0.84, 43.78], [6.9, 11.22, 40.65], [8.12, 0.85, 39.1], [6.9, 11.22, 37.54], [8.07, 0.86, 34.44], [6.85, 11.23, 32.91], [8.05, 0.85, 31.33], [1.73, 0.49, 53.04], [2.95, 1.92, 51.49], [1.73, 0.49, 49.94], [2.91, 1.92, 46.89], [1.69, 0.49, 45.34], [2.91, 1.92, 43.78], [1.69, 0.49, 40.65], [2.91, 1.92, 39.1], [1.69, 0.49, 37.54], [2.84, 1.93, 34.42], [1.62, 0.51, 32.88], [2.85, 1.93, 31.32], [4.71, 1.57, 53.04], [5.93, 3.0, 51.49], [4.71, 1.57, 49.94], [5.89, 2.99, 46.89], [4.67, 1.56, 45.34], [5.89, 2.99, 43.78], [4.67, 1.56, 40.65], [5.89, 3.0, 39.1], [4.67, 1.57, 37.54], [5.82, 3.0, 34.43], [4.61, 1.58, 32.88], [5.82, 3.0, 31.33], [0.98, 9.08, 53.04], [2.2, 10.51, 51.49], [0.98, 9.08, 49.94], [2.16, 10.5, 46.89], [0.95, 9.07, 45.34], [2.16, 10.5, 43.78], [0.94, 9.08, 40.65], [2.16, 10.51, 39.1], [0.94, 9.08, 37.54], [2.09, 10.52, 34.43], [0.87, 9.07, 32.89], [2.11, 10.5, 31.35], [3.96, 10.15, 53.04], [5.18, 11.58, 51.49], [3.96, 10.15, 49.94], [5.14, 11.58, 46.89], [3.93, 10.15, 45.34], [5.14, 11.58, 43.78], [3.92, 10.15, 40.65], [5.14, 11.58, 39.1], [3.92, 10.15, 37.54], [5.08, 11.6, 34.45], [3.87, 10.16, 32.91], [5.1, 11.58, 31.35]], "largest_force_eV_per_A": 0.078}, "notes_on_the_results": {"warnings": ["PbZrO₃'s bare levels, and so the dipole, are those of its partly filled plane, and may be far from a real surface's. So may the line-up, where the crystals hardly bond."]}, "run_times": ["structure search with the learned potential PET-MAD and D3 (272 atoms): 608 s on 16 vCPUs (Intel Xeon).", "r²SCAN+rVV10 potentials and edges of a bulk crystal in our DFT code, 2 runs (6 to 40 atoms): 5 to 16 s each on 16 vCPUs (Intel Xeon).", "HSE06 band edges of a bulk crystal in our DFT code (40 atoms): 50 s on 60 vCPUs (AMD EPYC).", "HSE06 band edges of a bulk crystal in our DFT code (6 atoms): 6 s on 16 vCPUs (AMD EPYC).", "r²SCAN+rVV10 relaxation of a slab in our DFT code, 5 runs (132 to 272 atoms): 70 to 1,380 s each on 16 vCPUs (AMD EPYC).", "r²SCAN+rVV10 single point of a slab in our DFT code, 2 runs (272 atoms): 323 to 393 s each on 60 vCPUs (Intel Xeon).", "r²SCAN+rVV10 single point of a slab in our DFT code, 3 runs (132 to 140 atoms): 78 to 122 s each on 16 vCPUs (AMD EPYC)."]}